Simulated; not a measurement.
{"material": "P2₁3 RuSi(100) on Fm-3m MgO(100)", "family": "junctions of semiconductors and insulators", "design": {"substrate": "MgO", "film": "RuSi", "fit": 1}, "method": "One abrupt interface between two stoichiometric slabs in vacuum, at 0 K, with the film strained to the substrate. Indices are on the axes of each space group's standard setting. Each crystal was relaxed beforehand in r²SCAN+rVV10 in VASP. The learned potential PET-MAD ranked its faces and endings, and with D3 chose the arrangement, and but for magnetic metals and some other magnets set the film's thinning and inner displacements and each slab's far face, which DFT holds as they are. r²SCAN+rVV10 in our DFT code (PAW, 480 eV, dipole correction) relaxed up to 6 Å on each side of the interface, and the same atoms of each slab alone, for up to three pairs of endings. The values are those of the pair with the highest work of separation less the cost of its two cuts, which is the potential's less what the bare slabs gain in DFT. Band edges are those of the unstrained bulk crystals in HSE06, plus any spin–orbit shift from r²SCAN in VASP, lined up by the atoms' potentials in each slab's middle, and followed to the interface along any field there.", "check_against_measurements": {"summary": "The valence offsets were compared with published measurements on 103 pairs, whatever face was measured, and the conduction offsets on 40, many of them derived from measured gaps. They were 0.91 and 0.93 eV off (root mean square). Half of the valence offsets were within 0.38 eV, but 19 missed by over 1 eV, and the worst by 3.9 eV. Sorted afterwards, those with a face that is said to be made neutral by a partly filled plane, or with a warning of a field, did no better than predicting no change, and those with a gap of over 6 eV were about 1.2 eV off. The work and the dipole are unchecked. About a fifth of the library was added after this comparison: most of its magnets, ordered alloys and semimetals, every crystal of over 24 atoms, and those with Pr, Nd or a noble gas.", "properties": {"valence offset": {"bar": "missed, with a mean error in a change of 0.92 eV, against a bar of 0.35 and 1.76 for predicting no change", "least_change_taken_as_resolved": "0.95 eV"}, "conduction offset": {"bar": "missed, with a mean error in a change of 0.70 eV, against a bar of 0.35 and 1.42 for predicting no change", "least_change_taken_as_resolved": "0.95 eV"}}}, "known_limit": "Our DFT code often warns that a k-mesh, which is shifted off Γ, lacks the crystal's symmetry. For 107 bulk crystals with that warning, the HSE06 gaps were within 0.1 eV of VASP's. Its effect on the slabs is untested.", "warnings": ["Nothing tests how far the two crystals would react in time, or whether this interface could be grown. Other faces, endings or oxygen contents can give very different values."], "caution": "Some of these results are doubtful; see the notes after them.", "substrate": {"formula": "MgO", "space_group": "Fm-3m", "lattice_lengths_A": [4.185, 4.185, 4.185], "face": "(100)", "cells_in_the_ending": 1, "outer_planes_before_relaxing": "MgO, MgO at 2.1 Å", "on_the_relaxed_bare_face": "each element's outermost atom lies at a depth of 0.0 Å for O and 0.0 Å for Mg", "hse06_gap_eV": 6.69, "r2scan_rvv10_gap_without_spin_orbit_coupling_eV": 5.78, "spin_orbit_coupling_included": false, "bare_ionisation_energy_eV": 6.3, "bare_electron_affinity_eV": -0.39}, "film": {"formula": "RuSi", "space_group": "P2_13", "lattice_lengths_A": [4.701, 4.701, 4.701], "face": "(100)", "cells_in_the_ending": 1, "outer_planes_before_relaxing": "RuSi, RuSi at 1.1 Å, RuSi at 2.4 Å", "on_the_relaxed_bare_face": "each element's outermost atom lies at a depth of 0.0 Å for Ru and 0.1 Å for Si", "note": "The lattice lengths are the unstrained crystal's, and the bare levels the strained film's.", "hse06_gap_eV": 0.7, "r2scan_rvv10_gap_without_spin_orbit_coupling_eV": 0.3, "spin_orbit_coupling_included": true, "bare_ionisation_energy_eV": 4.96, "bare_electron_affinity_eV": 4.26}, "fit": "2 cells of RuSi(100) on 5 of MgO(100), with [01-1] along [01-3], in 43.8 Å² and 170 atoms; the film is strained by −0.5% and −0.5% in the plane and +0.8% along its normal", "values": {"valence_offset_eV": 3.24, "conduction_offset_eV": -2.75, "work_of_separation_J_per_m2": 0.87, "shortest_distance_across_A": 1.87, "interface_dipole_eV": 1.91, "alignment": "straddling (type I), with the lower conduction edge in RuSi and the higher valence edge in RuSi"}, "standard_errors": {}, "definitions": {"valence_offset_eV": "The film's valence edge less the substrate's.", "conduction_offset_eV": "The film's conduction edge less the substrate's.", "work_of_separation_J_per_m2": "The energy to part the interface into two relaxed slabs, with the film still strained.", "shortest_distance_across_A": "The shortest distance between an atom of the substrate and one of the film.", "interface_dipole_eV": "How far joining raises the film's levels against the substrate's, from where a common vacuum level puts them."}, "search": ["the learned potential PET-MAD, with D3's dispersion, relaxed 32 placings, and has a work of separation of 1.20 J/m² for this one", "MgO ends, before relaxing and in one cell of its face, in MgO, MgO at 2.1 Å", "RuSi ends, before relaxing and in one cell of its face, in RuSi, RuSi at 1.1 Å, RuSi at 2.4 Å", "RuSi is chiral, and the search may have laid it in either hand"], "other_endings": [], "bonding": "shortest distance across 1.87 Å (Si–O, the film's atom first); contacts within 1.17 times their covalent radii and 0.7 Å of both atoms' shortest: Si–O 2.3 per nm² at 1.87 Å, Ru–O 2.3 per nm² at 2.29 Å, Ru–Mg 4.6 per nm² at 2.72–2.94 Å, Si–Mg 2.3 per nm² at 2.74 Å", "structure": {"cell_A": [[2.959, 5.918, 0.0], [-5.918, 2.959, 0.0], [0.0, 0.0, 56.0]], "symbols": "Mg O Mg O Mg O Mg O Mg O Mg O Mg O Mg O Mg O Mg O Mg O Mg O Mg O Mg O Mg O Mg O Mg O Mg O Mg O Mg O Mg O Mg O Mg O Mg O Mg O Mg O Mg O Mg O Mg O Mg O Mg O Mg O Mg O Mg O Mg O Mg O Mg O Mg O Mg O Mg O Mg O Mg O Mg O Mg O Mg O Ru Si Si Ru Ru Si Si Ru Ru Si Si Ru Ru Si Si Ru Ru Si Si Ru Ru Si Si Ru Ru Si Si Ru Ru Si Si Ru Ru Si Si Ru Ru Si Si Ru Ru Si Si Ru Ru Si Si Ru Ru Si Si Ru Ru Si Si Ru Ru Si Si Ru Ru Si Si Ru Ru Si Si Ru Ru Si Si Ru Ru Si Si Ru Ru Si Si Ru", "substrate_atoms": 90, "positions_from_the_learned_potential_A": [[-2.96, 2.96, 7.45], [-1.48, 4.44, 7.44], [-1.48, 4.44, 9.54], [-2.96, 2.96, 9.56], [-0.0, 5.92, 11.64], [-1.48, 4.44, 11.65], [-1.48, 4.44, 13.74], [-2.96, 5.92, 13.74], [-2.96, 2.96, 15.83], [-1.48, 4.44, 15.83], [-1.48, 4.44, 17.92], [-0.0, 2.96, 17.92], [-2.96, 2.95, 20.03], [-1.48, 4.44, 20.0], [-1.48, 4.46, 22.11], [-2.97, 2.94, 22.08], [-2.94, 2.97, 24.19], [-1.45, 4.43, 24.1], [-2.96, 5.92, 7.45], [-1.48, 7.4, 7.44], [-1.48, 7.4, 9.54], [-2.96, 5.92, 9.56], [-2.96, 2.96, 11.64], [-1.48, 7.4, 11.65], [-1.48, 7.4, 13.74], [-2.96, 8.88, 13.74], [-2.96, 5.92, 15.83], [-1.48, 7.4, 15.83], [-1.48, 7.4, 17.92], [-0.0, 5.92, 17.92], [-2.96, 5.92, 20.02], [-1.48, 7.39, 20.0], [-1.49, 7.39, 22.14], [-2.97, 5.94, 22.1], [-2.93, 5.81, 24.33], [-1.52, 7.38, 24.22], [2.96, 5.92, 7.45], [-4.44, 4.44, 7.44], [-4.44, 4.44, 9.54], [2.96, 5.92, 9.56], [-2.96, 5.92, 11.64], [-4.44, 4.44, 11.65], [-4.44, 4.44, 13.74], [0.0, 2.96, 13.74], [0.0, 0.0, 15.83], [-4.44, 4.44, 15.83], [-4.44, 4.44, 17.92], [-2.96, 2.96, 17.92], [-2.96, 8.87, 20.03], [-4.44, 4.44, 20.0], [-4.43, 4.44, 22.1], [-2.97, 8.86, 22.11], [0.03, 0.08, 24.33], [-4.43, 4.45, 24.1], [-0.0, 2.96, 7.45], [1.48, 4.44, 7.44], [1.48, 4.44, 9.54], [-0.0, 2.96, 9.56], [2.96, 5.92, 11.64], [1.48, 4.44, 11.65], [1.48, 4.44, 13.74], [0.0, 5.92, 13.74], [0.0, 2.96, 15.83], [1.48, 4.44, 15.83], [1.48, 4.44, 17.92], [-2.96, 5.92, 17.92], [0.0, 2.96, 20.02], [1.48, 4.44, 19.99], [1.49, 4.45, 22.11], [0.02, 2.98, 22.08], [-0.02, 2.96, 24.13], [1.47, 4.45, 24.43], [-0.0, 5.92, 7.45], [-1.48, 1.48, 7.44], [-1.48, 1.48, 9.54], [-0.0, 5.92, 9.56], [-0.0, 2.96, 11.64], [-1.48, 1.48, 11.65], [-1.48, 1.48, 13.74], [-2.96, 2.96, 13.74], [0.0, 5.92, 15.83], [-1.48, 1.48, 15.83], [-1.48, 1.48, 17.92], [2.96, 5.92, 17.92], [0.0, 5.92, 20.03], [-1.47, 1.48, 20.0], [-1.48, 1.46, 22.12], [0.01, 5.91, 22.11], [-0.02, 5.95, 24.38], [-1.47, 1.48, 24.15], [-2.07, 4.75, 48.56], [-4.58, 4.75, 48.53], [-2.74, 6.97, 47.83], [-3.82, 2.57, 47.67], [-3.63, 5.18, 46.34], [-5.62, 3.49, 46.32], [-2.95, 2.81, 45.45], [-0.28, 2.67, 45.31], [-2.06, 4.53, 44.08], [-4.47, 4.75, 43.92], [-2.72, 6.91, 43.11], [-3.91, 2.62, 42.95], [-3.57, 5.19, 41.72], [-5.63, 3.49, 41.56], [-2.93, 2.8, 40.74], [-0.27, 2.66, 40.58], [-2.08, 4.52, 39.35], [-4.47, 4.75, 39.19], [-2.72, 6.91, 38.38], [-3.91, 2.62, 38.21], [-3.57, 5.19, 36.98], [-5.63, 3.49, 36.82], [-2.93, 2.8, 36.01], [-0.27, 2.66, 35.84], [-2.08, 4.52, 34.61], [-4.47, 4.75, 34.45], [-2.72, 6.91, 33.64], [-3.91, 2.62, 33.47], [-3.57, 5.19, 32.24], [-5.63, 3.49, 32.08], [-2.93, 2.8, 31.29], [-0.27, 2.65, 31.13], [-2.05, 4.54, 29.89], [-4.43, 4.83, 29.72], [-2.68, 6.95, 28.83], [-3.87, 2.66, 28.89], [-3.55, 5.2, 27.49], [-5.66, 3.42, 27.36], [-2.77, 2.97, 26.88], [-0.42, 2.71, 26.77], [-0.59, 0.32, 48.56], [-0.14, 6.23, 48.53], [-1.26, 2.53, 47.83], [0.62, 4.05, 47.67], [0.81, 6.66, 46.34], [-1.18, 4.97, 46.32], [1.49, 4.28, 45.45], [-1.76, 7.1, 45.31], [2.38, 6.01, 44.08], [-0.03, 6.23, 43.92], [-1.24, 2.47, 43.11], [0.53, 4.1, 42.95], [0.86, 6.67, 41.72], [-1.19, 4.97, 41.56], [1.5, 4.28, 40.74], [-1.75, 7.1, 40.58], [2.36, 6.0, 39.35], [-0.03, 6.23, 39.19], [-1.24, 2.47, 38.38], [0.53, 4.1, 38.21], [0.86, 6.67, 36.98], [-1.19, 4.97, 36.82], [1.5, 4.28, 36.01], [-1.75, 7.1, 35.84], [2.36, 6.0, 34.61], [-0.03, 6.23, 34.45], [-1.24, 2.47, 33.64], [0.53, 4.1, 33.47], [0.86, 6.67, 32.24], [-1.19, 4.97, 32.08], [1.51, 4.28, 31.27], [-1.77, 7.09, 31.12], [2.35, 6.01, 29.86], [-0.05, 6.22, 29.71], [-1.28, 2.41, 28.97], [0.57, 4.08, 28.84], [0.81, 6.48, 27.48], [-1.15, 5.03, 27.25], [1.6, 4.35, 26.41], [-1.7, 7.38, 26.45]], "relaxed_positions_A": [[-2.96, 2.96, 7.45], [-1.48, 4.44, 7.44], [-1.48, 4.44, 9.54], [-2.96, 2.96, 9.56], [-0.0, 5.92, 11.64], [-1.48, 4.44, 11.65], [-1.48, 4.44, 13.74], [-2.96, 5.92, 13.74], [-2.96, 2.96, 15.83], [-1.48, 4.44, 15.83], [-1.48, 4.44, 17.92], [0.0, 2.96, 17.92], [-2.96, 2.96, 20.03], [-1.48, 4.45, 20.02], [-1.47, 4.46, 22.12], [-2.96, 2.95, 22.11], [-2.93, 2.98, 24.21], [-1.45, 4.45, 24.13], [-2.96, 5.92, 7.45], [-1.48, 7.4, 7.44], [-1.48, 7.4, 9.54], [-2.96, 5.92, 9.56], [-2.96, 2.96, 11.64], [-1.48, 7.4, 11.65], [-1.48, 7.4, 13.74], [-2.96, 8.88, 13.74], [-2.96, 5.92, 15.83], [-1.48, 7.4, 15.83], [-1.48, 7.4, 17.92], [0.0, 5.92, 17.92], [-2.96, 5.92, 20.02], [-1.48, 7.4, 20.02], [-1.49, 7.39, 22.15], [-2.97, 5.95, 22.13], [-2.94, 5.82, 24.31], [-1.53, 7.38, 24.28], [2.96, 5.92, 7.45], [-4.44, 4.44, 7.44], [-4.44, 4.44, 9.54], [2.96, 5.92, 9.56], [-2.96, 5.92, 11.64], [-4.44, 4.44, 11.65], [-4.44, 4.44, 13.74], [0.0, 2.96, 13.74], [0.0, 0.0, 15.83], [-4.44, 4.44, 15.83], [-4.44, 4.44, 17.92], [-2.96, 2.96, 17.92], [-2.95, 8.88, 20.02], [-4.44, 4.44, 20.02], [-4.43, 4.44, 22.11], [-2.97, 8.86, 22.14], [0.04, 0.09, 24.32], [-4.43, 4.46, 24.13], [-0.0, 2.96, 7.45], [1.48, 4.44, 7.44], [1.48, 4.44, 9.54], [-0.0, 2.96, 9.56], [2.96, 5.92, 11.64], [1.48, 4.44, 11.65], [1.48, 4.44, 13.74], [0.0, 5.92, 13.74], [0.0, 2.96, 15.83], [1.48, 4.44, 15.83], [1.48, 4.44, 17.92], [-2.96, 5.92, 17.92], [-0.0, 2.96, 20.02], [1.48, 4.45, 20.01], [1.49, 4.46, 22.06], [0.03, 2.99, 22.1], [-0.02, 2.96, 24.16], [1.46, 4.47, 24.6], [-0.0, 5.92, 7.45], [-1.48, 1.48, 7.44], [-1.48, 1.48, 9.54], [-0.0, 5.92, 9.56], [-0.0, 2.96, 11.64], [-1.48, 1.48, 11.65], [-1.48, 1.48, 13.74], [-2.96, 2.96, 13.74], [0.0, 5.92, 15.83], [-1.48, 1.48, 15.83], [-1.48, 1.48, 17.92], [2.96, 5.92, 17.92], [-0.0, 5.93, 20.02], [-1.47, 1.48, 20.02], [-1.48, 1.47, 22.13], [0.02, 5.92, 22.15], [-0.02, 5.96, 24.36], [-1.46, 1.49, 24.19], [-2.12, 4.69, 48.67], [-4.62, 4.69, 48.63], [-2.79, 6.91, 47.94], [-3.87, 2.51, 47.77], [-3.67, 5.12, 46.44], [-5.67, 3.43, 46.43], [-3.0, 2.75, 45.55], [-0.33, 2.61, 45.41], [-2.11, 4.47, 44.18], [-4.51, 4.69, 44.02], [-2.76, 6.85, 43.22], [-3.96, 2.56, 43.05], [-3.62, 5.13, 41.82], [-5.67, 3.43, 41.66], [-2.98, 2.74, 40.85], [-0.31, 2.6, 40.69], [-2.12, 4.46, 39.46], [-4.51, 4.69, 39.29], [-2.76, 6.85, 38.48], [-3.96, 2.56, 38.32], [-3.62, 5.13, 37.09], [-5.67, 3.43, 36.92], [-2.98, 2.74, 36.11], [-0.31, 2.6, 35.95], [-2.12, 4.46, 34.72], [-4.51, 4.69, 34.55], [-2.76, 6.85, 33.74], [-3.96, 2.56, 33.58], [-3.62, 5.13, 32.35], [-5.67, 3.43, 32.19], [-2.98, 2.74, 31.37], [-0.31, 2.59, 31.23], [-2.09, 4.48, 30.01], [-4.47, 4.77, 29.82], [-2.76, 6.88, 28.93], [-3.94, 2.61, 28.99], [-3.59, 5.13, 27.6], [-5.71, 3.36, 27.42], [-2.8, 2.84, 26.95], [-0.45, 2.62, 26.83], [-0.64, 0.26, 48.67], [-0.19, 6.17, 48.63], [-1.31, 2.47, 47.94], [0.57, 3.99, 47.77], [0.77, 6.6, 46.44], [-1.23, 4.91, 46.43], [1.44, 4.23, 45.55], [-1.81, 7.04, 45.41], [2.33, 5.95, 44.18], [-0.07, 6.17, 44.02], [-1.28, 2.42, 43.22], [0.48, 4.04, 43.05], [0.82, 6.61, 41.82], [-1.23, 4.91, 41.66], [1.46, 4.22, 40.85], [-1.79, 7.04, 40.69], [2.32, 5.94, 39.46], [-0.08, 6.17, 39.29], [-1.28, 2.42, 38.48], [0.48, 4.04, 38.32], [0.82, 6.61, 37.09], [-1.23, 4.91, 36.92], [1.46, 4.22, 36.11], [-1.79, 7.04, 35.95], [2.32, 5.94, 34.72], [-0.08, 6.17, 34.55], [-1.28, 2.42, 33.74], [0.48, 4.04, 33.58], [0.82, 6.61, 32.35], [-1.23, 4.91, 32.19], [1.47, 4.21, 31.36], [-1.81, 7.04, 31.23], [2.3, 5.94, 29.99], [-0.09, 6.17, 29.83], [-1.34, 2.36, 29.05], [0.51, 4.01, 28.92], [0.77, 6.43, 27.61], [-1.2, 4.95, 27.33], [1.53, 4.26, 26.46], [-1.78, 7.3, 26.56]], "largest_force_eV_per_A": 0.03}, "notes_on_the_results": {"warnings": ["Alone, the slab of RuSi has states deep in its gap, as a face that isn't fully reconstructed does. Its bare levels, the dipole and the work may therefore be far from a real surface's, and so may the line-up where the crystals hardly bond.", "The joined cell has next to no gap in r²SCAN, so the offsets depend on how the states there are filled."]}, "run_times": ["structure search with the learned potential PET-MAD and D3 (170 atoms): 194 s on 16 vCPUs (Intel Xeon).", "r²SCAN+rVV10 potentials and edges of a bulk crystal in our DFT code, 2 runs (2 to 8 atoms): 6 s each on 16 vCPUs (AMD EPYC, Intel Xeon).", "HSE06 band edges of a bulk crystal in our DFT code, 2 runs (2 to 8 atoms): 4 to 9 s each on 16 vCPUs (AMD EPYC).", "r²SCAN+rVV10 relaxation of a slab in our DFT code, 3 runs (80 to 170 atoms): 143 to 1,003 s each on 16 vCPUs (AMD EPYC, Intel Xeon).", "r²SCAN+rVV10 single point of a slab in our DFT code, 3 runs (80 to 170 atoms): 39 to 233 s each on 16 vCPUs (AMD EPYC)."]}